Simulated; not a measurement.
{"series": "Guests on Se's site in Zn4SeS3 (P-43m)", "what_changes": "the guest", "about": "These values are gathered from the members' own records, and the series may have further members that aren't given here. A pair of members is compared in the methods that have both. The methods disagree on it if two put it in opposite orders, each by more than any stated margin, and it's otherwise too close to tell if one is within that margin. Signs are counted likewise. A percentage is null where the mean size is within the margin. Agreement between methods doesn't show that they're right.", "quantities": [{"quantity": "the donor level, at which it stops being positive, in eV below the conduction-band bottom", "methods_and_checks": ["Each member is one guest atom in a supercell at one k-point, corrected for the cell's size, and usually by a larger cell in r²SCAN, which in narrow gaps has four. With VASP its structures were searched for in PBEsol and relaxed in r²SCAN, with rVV10 where that is named. The hybrids HSE06 and DD-RSH-CAM, in our DFT code, start mainly from those and from each other's, and r²SCAN's levels are set against HSE06's band edges, so the three aren't independent. Spin–orbit coupling is left out. Where an element has several sites, members may be on different ones. A value that isn't settled is left out, and the members' own records have further doubts. On 104 measured levels r²SCAN was 14% of the gap off on average, which passed our mark. It missed on 3d metals on a site and in Ge. On 105 measured levels HSE06 was 13% of the gap off on average, which passed our mark. It missed on 3d metals on a site, on interstitials and in Ge. On 98 measured levels DD-RSH-CAM was 16% of the gap off on average, which passed our mark. It missed on 3d metals on a site, on interstitials, in Ge, on single acceptors, on interstitial hydrogen and on 3d metals. The tests of the method as it's run here weren't blind: the calculation, and our rules for which values count, were refined after results on those cases had been seen, though nothing was fitted to them. In earlier blind tests against measurement, all three passed our mark on hydrogen and missed it on single donors, and r²SCAN passed it on 3d metals and missed it on single acceptors. A level in the gap is never negative, so the tally of signs says nothing here."], "members": [{"member": "H", "note": "It is (+1/−1) in each method.", "r²SCAN": 0.8, "HSE06": 0.71, "DD-RSH-CAM": 0.96}, {"member": "B", "note": "It is (+1/−1) in HSE06 and DD-RSH-CAM.", "r²SCAN": 1.96, "HSE06": 1.8, "DD-RSH-CAM": 2.07}, {"member": "C", "note": "It is (+2/0) in each method.", "r²SCAN": 2.65, "HSE06": 2.54, "DD-RSH-CAM": 2.88}, {"member": "N", "note": "None is counted, though there may be one, in r²SCAN. It has no larger supercell.", "HSE06": 2.99, "DD-RSH-CAM": 3.32}, {"member": "O", "note": "None was found in each method."}, {"member": "F", "note": "It is (+1/−1) in each method.", "r²SCAN": 0.7, "HSE06": 0.6, "DD-RSH-CAM": 0.88}, {"member": "Si", "r²SCAN": 2.18, "HSE06": 2.1, "DD-RSH-CAM": 2.35}, {"member": "P", "note": "It isn't settled in r²SCAN.", "HSE06": 2.61, "DD-RSH-CAM": 2.96}, {"member": "Cl", "note": "A hydrogen-like model gives it in each method.", "r²SCAN": 0.03, "HSE06": 0.03, "DD-RSH-CAM": 0.03}, {"member": "Ge", "note": "It was also given starting structures that our other runs suggested, which other members may have lacked.", "r²SCAN": 2.01, "HSE06": 1.92, "DD-RSH-CAM": 2.18}, {"member": "As", "note": "It isn't settled in r²SCAN. It was also given starting structures that our other runs suggested, which other members may have lacked.", "HSE06": 2.64, "DD-RSH-CAM": 2.97}, {"member": "Br", "note": "A hydrogen-like model gives it in each method.", "r²SCAN": 0.03, "HSE06": 0.03, "DD-RSH-CAM": 0.03}, {"member": "Sn", "r²SCAN": 1.6, "HSE06": 1.56, "DD-RSH-CAM": 1.81}, {"member": "Sb", "note": "It isn't settled in r²SCAN.", "HSE06": 2.37, "DD-RSH-CAM": 2.65}, {"member": "Te", "note": "It is (+2/0) in DD-RSH-CAM. None was found in r²SCAN and HSE06.", "DD-RSH-CAM": 3.55}, {"member": "I", "note": "It is (+1/−1) in DD-RSH-CAM. A hydrogen-like model gives it in r²SCAN and HSE06.", "r²SCAN": 0.03, "HSE06": 0.03, "DD-RSH-CAM": 0.05}, {"member": "Bi", "r²SCAN": 1.98, "HSE06": 2.03, "DD-RSH-CAM": 2.32}], "agreement": {"margin": 0.05, "all methods": {"on_each_member's_sign": {"agree": 12, "disagree": 0, "too_close_to_tell": 3}, "on_each_pair's_order": {"agree": 97, "disagree": 0, "too_close_to_tell": 8}}, "HSE06 against DD-RSH-CAM": {"on_each_member's_sign": {"agree": 12, "disagree": 0, "too_close_to_tell": 3}, "on_each_pair's_order": {"agree": 100, "disagree": 0, "too_close_to_tell": 5}, "mean_difference": -0.233, "mean_absolute_difference_as_percent_of_the_mean_size": 12.7, "mean_absolute_difference_in_changes_between_members_as_percent_of_their_mean_size": 9.4}, "r²SCAN against DD-RSH-CAM": {"on_each_member's_sign": {"agree": 8, "disagree": 0, "too_close_to_tell": 3}, "on_each_pair's_order": {"agree": 48, "disagree": 0, "too_close_to_tell": 7}, "mean_difference": -0.145, "mean_absolute_difference_as_percent_of_the_mean_size": 10.2, "mean_absolute_difference_in_changes_between_members_as_percent_of_their_mean_size": 9.8}}}, {"quantity": "the acceptor level, at which it turns negative, in eV above the valence-band top", "methods_and_checks": ["Each member is one guest atom in a supercell at one k-point, corrected for the cell's size, and usually by a larger cell in r²SCAN, which in narrow gaps has four. With VASP its structures were searched for in PBEsol and relaxed in r²SCAN, with rVV10 where that is named. The hybrids HSE06 and DD-RSH-CAM, in our DFT code, start mainly from those and from each other's, and r²SCAN's levels are set against HSE06's band edges, so the three aren't independent. Spin–orbit coupling is left out. Where an element has several sites, members may be on different ones. A value that isn't settled is left out, and the members' own records have further doubts. On 104 measured levels r²SCAN was 14% of the gap off on average, which passed our mark. It missed on 3d metals on a site and in Ge. On 105 measured levels HSE06 was 13% of the gap off on average, which passed our mark. It missed on 3d metals on a site, on interstitials and in Ge. On 98 measured levels DD-RSH-CAM was 16% of the gap off on average, which passed our mark. It missed on 3d metals on a site, on interstitials, in Ge, on single acceptors, on interstitial hydrogen and on 3d metals. The tests of the method as it's run here weren't blind: the calculation, and our rules for which values count, were refined after results on those cases had been seen, though nothing was fitted to them. In earlier blind tests against measurement, all three passed our mark on hydrogen and missed it on single donors, and r²SCAN passed it on 3d metals and missed it on single acceptors. A level in the gap is never negative, so the tally of signs says nothing here."], "members": [{"member": "H", "note": "It is (+1/−1) in each method.", "r²SCAN": 2.23, "HSE06": 2.33, "DD-RSH-CAM": 2.75}, {"member": "B", "note": "It is (+1/−1) in HSE06 and DD-RSH-CAM.", "r²SCAN": 1.19, "HSE06": 1.24, "DD-RSH-CAM": 1.64}, {"member": "C", "r²SCAN": 0.83, "HSE06": 0.82, "DD-RSH-CAM": 1.36}, {"member": "N", "note": "A hydrogen-like model gives it in HSE06. It isn't settled in r²SCAN. It has no larger supercell.", "HSE06": 0.15, "DD-RSH-CAM": 0.51}, {"member": "O", "note": "None was found in each method."}, {"member": "F", "note": "It is (+1/−1) in each method.", "r²SCAN": 2.33, "HSE06": 2.43, "DD-RSH-CAM": 2.83}, {"member": "Si", "r²SCAN": 1.57, "HSE06": 1.63, "DD-RSH-CAM": 2.1}, {"member": "P", "note": "It rests on a trapped carrier's orbital in r²SCAN.", "r²SCAN": 0.82, "HSE06": 0.69, "DD-RSH-CAM": 1.12}, {"member": "Cl", "note": "None was found in r²SCAN and HSE06.", "DD-RSH-CAM": 3.7}, {"member": "Ge", "note": "It was also given starting structures that our other runs suggested, which other members may have lacked.", "r²SCAN": 1.72, "HSE06": 1.76, "DD-RSH-CAM": 2.23}, {"member": "As", "note": "It rests on a trapped carrier's orbital in r²SCAN. It was also given starting structures that our other runs suggested, which other members may have lacked.", "r²SCAN": 1.04, "HSE06": 0.93, "DD-RSH-CAM": 1.35}, {"member": "Br", "note": "None was found in each method."}, {"member": "Sn", "r²SCAN": 2.06, "HSE06": 2.09, "DD-RSH-CAM": 2.55}, {"member": "Sb", "note": "It rests on a trapped carrier's orbital in r²SCAN.", "r²SCAN": 1.41, "HSE06": 1.33, "DD-RSH-CAM": 1.75}, {"member": "Te", "note": "None was found in r²SCAN and HSE06. None is counted, though there may be one, in DD-RSH-CAM."}, {"member": "I", "note": "It is (+1/−1) in DD-RSH-CAM. None was found in r²SCAN and HSE06.", "DD-RSH-CAM": 3.66}, {"member": "Bi", "r²SCAN": 1.58, "HSE06": 1.53, "DD-RSH-CAM": 1.94}], "agreement": {"margin": 0.05, "all methods": {"on_each_member's_sign": {"agree": 12, "disagree": 0}, "on_each_pair's_order": {"agree": 63, "disagree": 0, "too_close_to_tell": 3}}, "HSE06 against DD-RSH-CAM": {"on_each_member's_sign": {"agree": 12, "disagree": 0}, "on_each_pair's_order": {"agree": 65, "disagree": 0, "too_close_to_tell": 1}, "mean_difference": -0.433, "mean_absolute_difference_as_percent_of_the_mean_size": 23.5, "mean_absolute_difference_in_changes_between_members_as_percent_of_their_mean_size": 6.2}, "r²SCAN against DD-RSH-CAM": {"on_each_member's_sign": {"agree": 11, "disagree": 0}, "on_each_pair's_order": {"agree": 52, "disagree": 0, "too_close_to_tell": 3}, "mean_difference": -0.44, "mean_absolute_difference_as_percent_of_the_mean_size": 22.4, "mean_absolute_difference_in_changes_between_members_as_percent_of_their_mean_size": 15.2}}}, {"quantity": "formation energy from the elements at 0 K, with the Fermi level in mid-gap, in eV", "methods_and_checks": ["The guest comes from its element at 0 K, and any atom that it replaces returns to its own, so no compound limits their chemical potentials. The Fermi level is in the middle of HSE06's gap, and each method has its own lowest charge there. The elements have r²SCAN's structures and magnetic orders in each method, but for weak moments and moves worth under 0.05 eV, and any change that r²SCAN found in a larger supercell is added in each. Unless it's noted otherwise, the r²SCAN and rev-vdW-DF2 values are VASP's, shifted by our DFT code's difference from it on single points in r²SCAN. The HSE06 value comes from the same code and supercells as its levels, with no dispersion forces. The rev-vdW-DF2 value comes from single points in VASP on r²SCAN's structures and spins, at each charge within 0.5 eV of the lowest in r²SCAN. HSE06's and rev-vdW-DF2's formation energies haven't been checked against measurements."], "members": [{"member": "H", "r²SCAN": 3.07, "HSE06": 2.91, "rev-vdW-DF2": 2.82}, {"member": "B", "r²SCAN": 5.77, "HSE06": 6.05, "rev-vdW-DF2": 5.33}, {"member": "C", "r²SCAN": 5.41, "HSE06": 5.66, "rev-vdW-DF2": 4.98}, {"member": "N", "note": "It has no larger supercell.", "r²SCAN": 2.24, "HSE06": 2.4, "rev-vdW-DF2": 1.77}, {"member": "O", "r²SCAN": -0.85, "HSE06": -0.8, "rev-vdW-DF2": -1.24}, {"member": "F", "r²SCAN": -1.16, "HSE06": -1.21, "rev-vdW-DF2": -1.25}, {"member": "Si", "r²SCAN": 4.52, "HSE06": 4.76, "rev-vdW-DF2": 4.13}, {"member": "P", "r²SCAN": 1.61, "HSE06": 1.74, "rev-vdW-DF2": 1.42}, {"member": "Cl", "r²SCAN": -0.18, "HSE06": -0.09, "rev-vdW-DF2": -0.31}, {"member": "Ge", "note": "It was also given starting structures that our other runs suggested, which other members may have lacked.", "r²SCAN": 4.2, "HSE06": 4.42, "rev-vdW-DF2": 3.85}, {"member": "As", "note": "It was also given starting structures that our other runs suggested, which other members may have lacked.", "r²SCAN": 1.93, "HSE06": 2.07, "rev-vdW-DF2": 1.77}, {"member": "Br", "r²SCAN": 0.33, "HSE06": 0.31, "rev-vdW-DF2": 0.32}, {"member": "Sn", "r²SCAN": 4.55, "HSE06": 4.81, "rev-vdW-DF2": 4.21}, {"member": "Sb", "r²SCAN": 3.01, "HSE06": 3.17, "rev-vdW-DF2": 2.85}, {"member": "Te", "r²SCAN": 0.96, "HSE06": 0.99, "rev-vdW-DF2": 0.95}, {"member": "I", "r²SCAN": 1.1, "HSE06": 1.09, "rev-vdW-DF2": 1.03}, {"member": "Bi", "r²SCAN": 3.8, "rev-vdW-DF2": 3.6}], "agreement": {"margin": 0.1, "all methods": {"on_each_member's_sign": {"agree": 16, "disagree": 0, "too_close_to_tell": 1}, "on_each_pair's_order": {"agree": 131, "disagree": 0, "too_close_to_tell": 5}}, "rev-vdW-DF2 against r²SCAN": {"on_each_member's_sign": {"agree": 17, "disagree": 0}, "on_each_pair's_order": {"agree": 131, "disagree": 0, "too_close_to_tell": 5}, "mean_difference": -0.24, "mean_absolute_difference_as_percent_of_the_mean_size": 9.1, "mean_absolute_difference_in_changes_between_members_as_percent_of_their_mean_size": 7.1}, "HSE06 against r²SCAN": {"on_each_member's_sign": {"agree": 15, "disagree": 0, "too_close_to_tell": 1}, "on_each_pair's_order": {"agree": 117, "disagree": 0, "too_close_to_tell": 3}, "mean_difference": 0.111, "mean_absolute_difference_as_percent_of_the_mean_size": 5.5, "mean_absolute_difference_in_changes_between_members_as_percent_of_their_mean_size": 5.8}}}, {"quantity": "its charge with the Fermi level in mid-gap", "methods_and_checks": ["Each member is one guest atom in a supercell at one k-point, corrected for the cell's size, and usually by a larger cell in r²SCAN, which in narrow gaps has four. With VASP its structures were searched for in PBEsol and relaxed in r²SCAN, with rVV10 where that is named. The hybrids HSE06 and DD-RSH-CAM, in our DFT code, start mainly from those and from each other's, and r²SCAN's levels are set against HSE06's band edges, so the three aren't independent. Spin–orbit coupling is left out. Where an element has several sites, members may be on different ones. A value that isn't settled is left out, and the members' own records have further doubts. On 104 measured levels r²SCAN was 14% of the gap off on average, which passed our mark. It missed on 3d metals on a site and in Ge. On 105 measured levels HSE06 was 13% of the gap off on average, which passed our mark. It missed on 3d metals on a site, on interstitials and in Ge. On 98 measured levels DD-RSH-CAM was 16% of the gap off on average, which passed our mark. It missed on 3d metals on a site, on interstitials, in Ge, on single acceptors, on interstitial hydrogen and on 3d metals. The tests of the method as it's run here weren't blind: the calculation, and our rules for which values count, were refined after results on those cases had been seen, though nothing was fitted to them. In earlier blind tests against measurement, all three passed our mark on hydrogen and missed it on single donors, and r²SCAN passed it on 3d metals and missed it on single acceptors. In the tallies, a charge of 0 or two equal charges count as too close to tell."], "members": [{"member": "H", "r²SCAN": 1.0, "HSE06": 1.0, "DD-RSH-CAM": 1.0}, {"member": "B", "r²SCAN": -1.0, "HSE06": -1.0, "DD-RSH-CAM": -1.0}, {"member": "C", "r²SCAN": -1.0, "HSE06": -1.0, "DD-RSH-CAM": -1.0}, {"member": "N", "note": "It has no larger supercell.", "r²SCAN": -1.0, "HSE06": -1.0, "DD-RSH-CAM": -1.0}, {"member": "O", "r²SCAN": 0.0, "HSE06": 0.0, "DD-RSH-CAM": 0.0}, {"member": "F", "r²SCAN": 1.0, "HSE06": 1.0, "DD-RSH-CAM": 1.0}, {"member": "Si", "r²SCAN": 0.0, "HSE06": 0.0, "DD-RSH-CAM": 0.0}, {"member": "P", "r²SCAN": -1.0, "HSE06": -1.0, "DD-RSH-CAM": -1.0}, {"member": "Cl", "r²SCAN": 1.0, "HSE06": 1.0, "DD-RSH-CAM": 1.0}, {"member": "Ge", "note": "It was also given starting structures that our other runs suggested, which other members may have lacked.", "r²SCAN": 0.0, "HSE06": 0.0, "DD-RSH-CAM": 0.0}, {"member": "As", "note": "It was also given starting structures that our other runs suggested, which other members may have lacked.", "r²SCAN": -1.0, "HSE06": -1.0, "DD-RSH-CAM": -1.0}, {"member": "Br", "r²SCAN": 1.0, "HSE06": 1.0, "DD-RSH-CAM": 1.0}, {"member": "Sn", "r²SCAN": 0.0, "HSE06": 0.0, "DD-RSH-CAM": 1.0}, {"member": "Sb", "r²SCAN": -1.0, "HSE06": -1.0, "DD-RSH-CAM": -1.0}, {"member": "Te", "r²SCAN": 0.0, "HSE06": 0.0, "DD-RSH-CAM": 0.0}, {"member": "I", "r²SCAN": 1.0, "HSE06": 1.0, "DD-RSH-CAM": 1.0}, {"member": "Bi", "r²SCAN": 0.0}], "agreement": {"all methods": {"on_each_member's_sign": {"agree": 11, "disagree": 0, "too_close_to_tell": 5}, "on_each_pair's_order": {"agree": 80, "disagree": 0, "too_close_to_tell": 40}}, "HSE06 against r²SCAN": {"on_each_member's_sign": {"agree": 11, "disagree": 0, "too_close_to_tell": 5}, "on_each_pair's_order": {"agree": 85, "disagree": 0, "too_close_to_tell": 35}, "mean_difference": 0.0, "mean_absolute_difference_as_percent_of_the_mean_size": 0.0, "mean_absolute_difference_in_changes_between_members_as_percent_of_their_mean_size": 0.0}, "DD-RSH-CAM against r²SCAN": {"on_each_member's_sign": {"agree": 11, "disagree": 0, "too_close_to_tell": 5}, "on_each_pair's_order": {"agree": 80, "disagree": 0, "too_close_to_tell": 40}, "mean_difference": 0.0625, "mean_absolute_difference_as_percent_of_the_mean_size": 9.1, "mean_absolute_difference_in_changes_between_members_as_percent_of_their_mean_size": 13.0}}}, {"quantity": "the distance from the guest to its nearest atom at that charge, in Å", "methods_and_checks": ["It is VASP's, in the first supercell, after a search in PBEsol, and wasn't checked against measurement. Each functional relaxes from the last one's structure, and stops once it's predicted to gain under 8 meV more (16 in r²SCAN, after its first step), so distances may be a few hundredths of an Å off its own minimum, or still the last one's."], "members": [{"member": "H", "r²SCAN": 1.78}, {"member": "B", "r²SCAN": 2.09}, {"member": "C", "r²SCAN": 2.0}, {"member": "N", "note": "It has no larger supercell.", "r²SCAN": 1.96}, {"member": "O", "r²SCAN": 2.07}, {"member": "F", "r²SCAN": 2.07}, {"member": "Si", "r²SCAN": 2.38}, {"member": "P", "r²SCAN": 2.26}, {"member": "Cl", "r²SCAN": 2.54}, {"member": "Ge", "note": "It was also given starting structures that our other runs suggested, which other members may have lacked.", "r²SCAN": 2.41}, {"member": "As", "note": "It was also given starting structures that our other runs suggested, which other members may have lacked.", "r²SCAN": 2.34}, {"member": "Br", "r²SCAN": 2.61}, {"member": "Sn", "r²SCAN": 2.55}, {"member": "Sb", "r²SCAN": 2.48}, {"member": "Te", "r²SCAN": 2.55}, {"member": "I", "r²SCAN": 2.7}, {"member": "Bi", "r²SCAN": 2.6}]}]}